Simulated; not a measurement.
{"film": "amorphous In–Ga–Zn oxide (In:Ga:Zn = 1:2:1)", "defect": "one F in place of an O", "series": "F atoms in place of O in amorphous In–Ga–Zn oxide (In:Ga:Zn = 1:2:1), from site to site", "method": "Plane-wave PAW DFT in our DFT code, at the one k-point (¼, ¼, ¼) and at the film's own fixed lattice. r²SCAN found the structures, with the middle of a smooth cutoff at 330 eV in the searches and then at 540 eV. HSE06, DD-PBE0 and HISS are single points at those structures, at 510 eV. DD-PBE0 has 1/ε∞ = 0.287 of exact exchange, by the film's calculated ε∞, and HISS is a double range-separated hybrid. An even number of electrons was relaxed without spin, and then tested for a lower magnetic state in r²SCAN, but not in the hybrids. \"HSE06, relaxed\" is no single point, but has each structure converged again in HSE06. At each charge DFT relaxed starting structures about the site. Where a first round of those gave a form of the wanted sort, with an even number of electrons, a learned potential proposed more. The lowest form of that sort was taken, which needn't be the lowest in the cell. Where hops were searched, it then settled, step by step, into any lower minimum that it reaches with its charge kept, either over less than 0.2 eV or, if that minimum is no hop away, by a way no higher than its lowest hop. The film wasn't annealed about it. At +1 it's the ion F⁻ at the chosen O's site, or within 2.5 Å of it. At −1, r²SCAN searched for a form that traps two further electrons on metals, of which one lies within 4.2 Å of that site or of the ion. Where there is none, or the level (+1/−1) lies over the conduction edge, it's a shallow donor as far as this search shows, and any such trap is at most metastable. Its starts had the ion at or beside its site, so that form and level are for an ion that has had no time to diffuse away. Parting into a neutral vacancy and a distant ion is often lower, and is estimated apart, where both were calculated. That adds the vacancy's formation energy to that of the added ion that is its cell's lowest in r²SCAN, with no interaction or barrier. Charge 0 wasn't searched, since all three traps of one electron that we tested gave it to the band in a larger cell. A hop moves the defect by over 1.5 Å, or changes which anions are bonded to each other. It keeps its charge all the way, and in r²SCAN has a barrier back of at least 0.15 eV. Ways on which the charge leaves for a band weren't aimed at, and don't count. A move of under 2.5 Å counts only if the ion both loses a metal and gains one. Changing places with an O was hardly searched. A hop may only cross the void that it's in, and leaving that can take several times as much, so the lowest doesn't show how mobile it is. Its hops were aimed at places between the film's atoms. Most leave its own site vacant, though an O may move in. Those by way of a second vacancy, which may be far lower, weren't searched. A hop's barrier is r²SCAN's highest saddle over the start, with no zero-point energy or correction for images. Where it has several, those within 0.1 eV of that one were tested too, and some lower ones, as where its prefactor is large. Its rate adds the waiting time over any of them that lengthens the wait by a quarter or more in some method. An untested one may still be the slowest. A rate is along that one way, and counts no time in any minimum but the start. A hop's end may fall further. A single hop may be undone, so these aren't the activation energies of diffusion. Climbing-image nudged elastic bands (NEBs) ran towards the likeliest neighbouring minima. A saddle was sought at each hump, and any that converged was relaxed down both sides, until saddles, or NEBs with no hump, joined the two ends, or a few rounds had run. The lowest hops found are given, with each sort of end in turn. Rates are from harmonic transition-state theory with quantum modes and no thermal expansion, times Skodje and Truhlar's tunnelling factor for a parabolic barrier. A prefactor is one saddle's rate divided by exp(−barrier/kT), so it includes the zero-point energy, which the barrier leaves out. Every method's rate has r²SCAN's prefactor, in which any other mode within 15 cm⁻¹ of zero counts as 15. The modes are the whole cell's, at the lower cutoff. Structures and charges are r²SCAN's. A way that was still unjoined after a few rounds of NEBs was dropped, unless those put it under every joined hop, in which case more were run. In, Ga and Zn count as bonded to O, F or N within 2.65, 2.35 and 2.5 Å, and to Cl within 0.35 more. Two anions are bonded within 2.1 Å, or 2.3 with Cl. A metal's count of O leaves out an added O₂. Its bond to O is broken or made if it passes that length by 0.15 Å on both sides.", "film's_making": "The film is modelled by 8 cubic, periodic and stoichiometric cells of 171 atoms, with no surface and no hydrogen of their own. A learned potential cooled each from a melt, at 10 K/ps from 1,900 to 700 K, at no pressure. r²SCAN relaxed the cells to zero pressure, though a cube keeps a shear stress of about 1 GPa, and aged them: it put a vacancy (neutral, and +2) or a proton at each O, or a hydride beside each metal atom, relaxed, undid that and relaxed again, and kept any form that was over 0.04 eV lower with no O–O or metal–metal bond. A wider search can still find lower ones. A sputtered or ALD film isn't made so, and its structure may differ.", "known_errors": "At 14 sites of seven such defects in two compositions, r²SCAN's search was repeated with about twice the starts and paths. Two, of F and Cl in an O's place, found lower starts and hadn't ended. Of the others' 14 lowest barriers, eight stayed within 0.05 eV, and six fell, by 3 to 23%, so a lower hop is often missed. Converged again in cells four times as large, in r²SCAN at the lower cutoff, 13 barriers moved by 0.06 eV (root mean square; 4% of their mean), and one of them by about 20%. Another, which moves 26 atoms, didn't converge there. At the same structures, 94 r²SCAN barriers, none of them O₂'s, differed in VASP by 0.05 eV (root mean square; 4% of their mean), and the oxide ion's by 9%. Against the RPA at the same structures, 131 barriers of F, Cl, N₂ and the oxide ion differed by 8% in r²SCAN, 4% in HSE06, 5% in DD-PBE0 and 14% in HISS (root mean squares, over their mean of 1.3 eV). These defects' prefactors weren't tested, and nor was the harmonic approximation.", "lab_check": "We know of no measured barrier or rate that is surely this defect's, so these values are unchecked.", "cell": {"atoms": "In18 Ga36 Zn18 O99", "side_Å": 13.02, "film's_density_g/cm³": 5.66}, "site": "cell 6, site 138 (InGa2), an O that was chosen at random, apart from its cell's others", "charges": [{"charge": "+1", "start": {"it_is": "a fluoride ion", "its_anions": [{"atom": "F", "its_metals_(and_how_many_O_each_has)": "Ga at 1.97 Å (3 O), Ga at 2.10 Å (4 O), In at 2.53 Å (4 O)", "Bader_charge_e": -0.8}]}, "search": "18 relaxations at neighbouring places, 15 NEBs and 15 saddles, some of which may be the same", "hops": [{"hop": "F moves to another place", "its_move_Å": 1.94, "its_metals": {"kept": "Ga", "lost": "InGa", "gained": "In"}, "from_its_site_at_the_start_and_the_end_Å": [0.4, 2.1], "an_O_ends_within_1_Å_of_where_it_was": true, "saddles_on_the_way": 1, "film's_change": {"furthest_move": "O by 2.29 Å", "move_over_0.5_Å": "6 O, 1 F, 1 Ga and 1 Zn", "bonds_broken": "2 In–O", "bonds_made": "2 Ga–O and 1 Zn–O"}, "saddle": {"its_unstable_mode_moves_most": "O", "its_anions": [{"atom": "F", "its_metals_(and_how_many_O_each_has)": "Ga at 1.86 Å (3 O), Ga at 2.27 Å (4 O), In at 2.53 Å (5 O)", "Bader_charge_e": -0.8}], "moving_O's_metals": "Ga at 1.76 Å (4 O), In at 2.01 Å (5 O)", "atoms_within_3.5_Å_of_the_moving_O_xyz": "O 0.00 0.00 0.00; Ga -0.62 -1.40 0.87; In 1.53 1.08 -0.74; F 0.98 -0.86 2.38; O -2.13 1.29 -1.20; O -1.29 -2.53 -0.58; O -2.48 -0.88 1.24; Zn -1.23 2.69 -0.09; O 0.54 2.88 -0.53; Ga -2.96 0.59 0.27; O 2.94 0.77 0.78; O 1.48 0.76 -2.81; O -0.34 -2.88 1.92", "imaginary_wavenumber_cm⁻¹": 92}, "end": {"it_is": "a fluoride ion", "its_anions": [{"atom": "F", "its_metals_(and_how_many_O_each_has)": "Ga at 1.87 Å (3 O), In at 2.36 Å (5 O)", "Bader_charge_e": -0.8}]}, "end_over_the_start_eV": {"r²SCAN": 1.14, "HSE06": 1.17, "DD-PBE0": 1.18, "HISS": 1.26, "HSE06, relaxed": 1.16}, "barrier_eV": {"r²SCAN": 1.39, "HSE06": 1.4, "DD-PBE0": 1.42, "HISS": 1.51, "HSE06, relaxed": 1.4}, "barrier's_range_across_methods": {"eV": 0.12, "percent_of_their_mean": 8}, "zero-point_change_eV": -0.03, "rates": {"100 °C": {"prefactor_THz": 53.0, "log10_of_the_rate_per_second": {"r²SCAN": -5.1, "HSE06": -5.1, "DD-PBE0": -5.4, "HISS": -6.7, "HSE06, relaxed": -5.2}, "range_in_decades": 1.6}, "250 °C": {"prefactor_THz": 50.0, "log10_of_the_rate_per_second": {"r²SCAN": 0.3, "HSE06": 0.2, "DD-PBE0": 0.0, "HISS": -0.9, "HSE06, relaxed": 0.2}, "range_in_decades": 1.2}, "400 °C": {"prefactor_THz": 49.0, "log10_of_the_rate_per_second": {"r²SCAN": 3.3, "HSE06": 3.2, "DD-PBE0": 3.1, "HISS": 2.4, "HSE06, relaxed": 3.2}, "range_in_decades": 0.9}}}], "barriers_of_the_other_hops_that_were_found,_in_r²SCAN_at_the_lower_cutoff_eV": [1.79, 2.06, 2.07], "notes": ["r²SCAN's search also met a minimum 0.68 eV under the start, with the defect 3.3 Å away and 3 of the atoms moved by over 0.5 Å."]}], "note_on_the_runs": "A run of rough relaxations has up to four, with the time of all and the steps of the longest.", "run_times": ["rough r²SCAN relaxations of a search, in our DFT code, 5 runs (171 atoms): 570 to 2,141 s each on 4 vCPUs (AMD EPYC, Intel Xeon).", "rough r²SCAN bands, with their saddles and descents, in our DFT code, 15 runs (171 atoms): 326 to 7,955 s each on 4 vCPUs (AMD EPYC, Intel Xeon).", "r²SCAN saddle search and single point, in our DFT code (171 atoms): 729 s on 8 vCPUs (Intel Xeon).", "single points in HSE06, DD-PBE0, HISS, with the search for lower states, in our DFT code, 2 runs (171 atoms): 930 to 1,525 s each on 16 vCPUs (Intel Xeon).", "HSE06 saddle search and single point, in our DFT code (171 atoms): 840 s on 16 vCPUs (AMD EPYC).", "r²SCAN relaxation and single point, in our DFT code (171 atoms): 601 s on 8 vCPUs (Intel Xeon).", "HSE06 relaxation and single point, in our DFT code (171 atoms): 434 s on 16 vCPUs (AMD EPYC).", "the whole cell's rough r²SCAN force constants, by finite differences, in our DFT code, 2 runs (171 atoms): 13,168 to 22,339 s each on 4 vCPUs (AMD EPYC, Intel Xeon)."]}